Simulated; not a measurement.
{"formula": "Sr3MgRu2O9", "space_group": "P2_1/c", "property": "magnetic ground state among collinear orders", "method": {"name": "r²SCAN", "program": "dft", "known_error": "On insulators without a U in our tests, it told rightly whether a magnet has a net moment or is an antiferromagnet in 124 of 135, missed measured ordered moments by 0.4 μB on average, and gave an order to 9 of 22 that really have none. Its competing phases and elements may have used any of our builds. Put on one zero, their energies agreed within 0.13 meV per atom in nine of ten, but about one magnetic run in fifty ended in another state."}, "notes": ["The moments are spins alone, and a site's is that within a sphere whose radius is about 0.4 of its atom's shortest bond. That holds only a third to three quarters of a 4d or 5d ion's spin.", "A label such as Ru1 counts that element's sites, in the structure's order."], "caution": "Some of these results are doubtful; see the notes after them.", "values": {"magnetic_order": "antiferromagnetic", "kind_of_order_is_decided_in_this_method": true, "net_moment_μB_per_formula_unit": 0.0, "site_moments_μB": {"Ru1": [1.41, -1.41], "Ru2": [1.41, -1.41], "O1": [0.15, -0.15], "O2": [0.16, -0.16], "O3": [0.16, -0.16], "O7": [0.16, -0.16], "O8": [0.15, -0.15], "O9": [0.15, -0.15]}, "list_of_orders": [{"order": "the ground state's order (spins opposed in all of the Ru1–Ru2 pairs at 3.98 Å, all at 3.99 Å, all of the Ru2–Ru2 pairs at 5.50 Å, all of the Ru1–Ru1 pairs at 5.52 Å and none at 5.57 Å)", "energy_meV_per_magnetic_atom": -105}, {"order": "spins opposed in all of the Ru1–Ru2 pairs at 3.98 Å, all at 3.99 Å, none of the Ru2–Ru2 pairs at 5.50 Å, all of the Ru1–Ru1 pairs at 5.52 Å and none at 5.57 Å", "energy_meV_per_magnetic_atom": -92}, {"order": "spins opposed in all of the Ru1–Ru2 pairs at 3.98 Å, all at 3.99 Å, all of the Ru2–Ru2 pairs at 5.50 Å, none of the Ru1–Ru1 pairs at 5.52 Å and none at 5.57 Å", "energy_meV_per_magnetic_atom": -92}, {"order": "parallel spins", "energy_meV_per_magnetic_atom": 0}]}, "structure": {"cell": {"a": 13.658, "b": 5.549, "c": 9.631, "beta": 90.33}, "sites": [["Sr", "4e", 0.0821, 0.0079, 0.666], ["Sr", "4e", 0.2496, 0.508, 0.5002], ["Sr", "4e", 0.4192, 0.0089, 0.3326], ["Mg", "2a", 0, 0, 0], ["Mg", "2b", 0.5, 0, 0], ["Ru", "4e", 0.1646, 0.4997, 0.8334], ["Ru", "4e", 0.3354, 0.5005, 0.1668], ["O", "4e", 0.0726, 0.0016, 0.1855], ["O", "4e", 0.0903, 0.7305, 0.9324], ["O", "4e", 0.0983, 0.245, 0.9241], ["O", "4e", 0.2373, 0.7358, 0.2377], ["O", "4e", 0.2464, 0.2368, 0.2289], ["O", "4e", 0.2659, 0.5023, 0.9834], ["O", "4e", 0.3992, 0.4979, 0.3419], ["O", "4e", 0.416, 0.744, 0.6046], ["O", "4e", 0.4244, 0.2303, 0.596]], "relaxed_in": "r²SCAN", "starting_structure": "a guess, made by putting other elements into another crystal's structure, and relaxing or resizing it with learned potentials"}, "ground_state": {"method": "r²SCAN", "program": "dft", "energy_above_hull_meV_per_atom": 0}, "notes_on_the_results": {"notes": ["By their coarse meshes of k-points, the list's energies can be several meV off.", "Spins are opposed in all of the Ru1–Ru2 pairs at 3.97 Å and in all of the Ru2–Ru2 pairs at 5.51 Å. The spins form alternating (100) layers, 2.3 to 4.5 Å apart. The pairs that O bridges at over 140° are Ru–O–Ru at 3.97 Å (164 to 167°), all opposed.", "This is the lowest state found from 55 collinear starts. The list's distances and energies, per Ru, are from rougher runs with fewer k-points, on the structure relaxed from parallel spins. With the two compared states relaxed and with the full k-points, this state lies 121 meV per Ru below parallel spins. The list leaves out further states, from −91 up.", "Without a U, the gap in r²SCAN of a compound with moments on an open d shell can be several times too narrow.", "The ground state leaves out spin–orbit coupling, which is strong on Ru, and can change or remove the moments, and with them the order and any gap."]}}